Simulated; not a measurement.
{"property": "how strain changes a point defect's energies", "host": "wurtzite AlN", "formula": "AlN", "defect": "C on a site of N paired with Sc on a site of Al", "symbol": "C_N–Sc_Al", "method": "Plane-wave PAW DFT, in a supercell of 300 sites with one k-point at Γ, Gaussian smearing of 0.01 eV and no symmetry, at 0 K and without vibrations, dispersion or spin–orbit coupling. Each charge starts from its own lowest site, structure and spin, which a search of many sites, rebonded shapes and random moves had found in r²SCAN and HSE06, without strain and with an older build. HSE06 relaxed the atoms to 0.005 eV/Å without strain, and to 0.01 at each strain of the series. DD-r²SCAN and r²SCAN each moved the atoms again, without strain. Each method has its own lattice and elastic constants, and its cutoff's middle is 510 eV in HSE06, 570 eV in DD-r²SCAN and 570 eV in r²SCAN. DD-r²SCAN is a dielectric-dependent global hybrid on r²SCAN, whose 23.6% of exact exchange is the inverse of r²SCAN's optical permittivity. G₀W₀ gives only the slope of the host's gap, on r²SCAN's orbitals and lattice and among 6×6×2 k-points, and warned that its gap or screening isn't converged. Each relaxed cell was searched for lower electronic states, with an open shell's net spin held. A strained one starts from the unstrained structure and magnetic order, so another form may come lower under strain. Dipoles come from the stress less the perfect supercell's, averaged over the defect's own symmetry. Charged formation energies have Kumagai and Oba's correction, with r²SCAN's static permittivity and its slope in the strain. Their dipoles take the band edge's own slope, in place of the program's estimated offset.", "known_error": "Against measurements, and as a share of their mean size, HSE06 missed the volumes of 12 dopants in Si, Ge, GaAs and diamond by 20% on average, the pressure shifts of 16 levels in Si, Ge, GaAs and InP by 19%, and the traceless dipoles of 6 defects in Si and diamond by 26%, with every clear sign right. Most of those levels' shifts are largely the band's own. No other host was checked, and so no oxide or nitride.", "definitions": "Strain and stress are positive in tension. The conventional cell's a lies along x and its b in the plane of x and y, and tensors are listed as xx, yy, zz, yz, xz and xy. The elastic dipole is minus the formation energy's slope in the strain, with the atoms' chemical potentials fixed. The relaxation volume is that energy's slope in the pressure, where 1 Å³ is 6.24 meV/GPa. It's the crystal's change of volume at a fixed number of sites. An atom's listed neighbours are only its nearest, and may leave out bonds that are over about a tenth longer. A charged defect's values depend on where its electrons go, and have the Fermi level tied to the valence band's top unless they name the conduction band. Where a strain splits either edge, dipoles and slopes take its mean, while the series takes the highest valence state and the lowest conduction one. Under biaxial strain the crystal is a film on the named plane with a free face, and under uniaxial stress a bar along the named direction with free sides, both by linear elasticity. Slopes are for the printed orientation under each equivalent plane or direction. The series takes at each sign the one that lowers the energy most, as if the defect could turn. Each charge is oriented and turned by itself, so the difference of two charges' printed slopes needn't be a level's. The values hold only for the printed form and its copies under the host's symmetry. Any form on an unlike site or along an unlike bond (basal instead of along c, or the reverse) wasn't strained, though it can lie close in energy and have slopes of the other sign.", "notes": ["At the charge -1: In the search this pair lay above its separated parts at every Fermi level, so it isn't bound, and would last only while they can't move.", "By the search it can also take the charge +4, at which it wasn't strained.", "At some strains the program doubted the state or energy of the charge +3 (replaced_spins, started_without_orbitals)."], "host_crystal": {"space_group": "P6_3mc", "a_b_c_Å": {"HSE06": [3.105, 3.105, 4.968], "DD-r²SCAN": [3.094, 3.094, 4.951], "r²SCAN": [3.107, 3.107, 4.979]}, "volume_per_atom_Å3": {"HSE06": 10.37, "DD-r²SCAN": 10.26, "r²SCAN": 10.41}, "bulk_modulus_GPa": {"HSE06": 212, "DD-r²SCAN": 220, "r²SCAN": 210}, "elastic_constants_in_HSE06_GPa": {"C11": 406, "C12": 140, "C13": 110, "C33": 381, "C44": 123, "C66": 133}, "band_gap_eV": {"HSE06": 5.62, "DD-r²SCAN": 6.79, "r²SCAN": 4.91}, "gap_under_pressure_meV_per_GPa": {"HSE06": 43.7, "DD-r²SCAN": 43.8, "r²SCAN": 42.1, "G₀W₀": 47.5}, "dipole_to_add_per_unit_charge_for_the_conduction_band_in_HSE06_eV": [12.2, 12.2, 4.4, 0.0, 0.0, 0.0]}, "states": [{"charge": 3, "net_spin_μB": 0, "structure_in_HSE06": {"point_group_within_0.1_Å": "1", "in_words": "One C lies between the sites, with 1 N at 1.36 Å and 2 Al at 2.00 to 2.02 Å. One Sc has 3 N at 2.01 to 2.09 Å and 1 C at 2.38 Å, and lies 0.23 Å from a site of Al, which in the perfect crystal has 4 neighbours at a mean 1.89 Å. A site of N, which in the perfect crystal has 4 neighbours at a mean 1.89 Å, is empty, with 1 Sc at 1.68 Å, 2 Al at 2.23 to 2.25 Å and 1 Al at 2.53 Å from its middle. The host's other largest moves are N by 0.69 Å, Al by 0.66 Å, Al by 0.64 Å and Al by 0.36 Å.", "nearest_atoms_Å": ["Sc 0.93 0.79 0.53", "C -0.46 -0.76 -0.63", "N -0.50 -1.54 -1.75", "Al -0.48 -2.14 0.82", "N 2.67 -0.10 0.06", "Al -0.47 0.19 -2.42", "N 1.07 2.74 0.05", "N 1.04 0.83 2.62", "Al -2.34 1.02 0.79", "Al -0.47 -1.82 -4.92"]}, "Bader_charges_and_volumes_in_HSE06": "C -0.66 e and 13.8 Å³; Sc +1.92 e and 9.7 Å³; the perfect host's Al +2.48 e and 3.7 Å³; the perfect host's N -2.48 e and 17.0 Å³", "elastic_dipole_eV": {"HSE06": [10.3, 17.7, 29.4, -10.5, -1.0, 0.3], "DD-r²SCAN": [11.9, 16.5, 28.4, -10.9, -0.7, 0.5], "r²SCAN": [11.3, 16.3, 28.7, -10.5, -0.6, 0.5]}, "relaxation_volume_Å3": {"HSE06": 15.0, "DD-r²SCAN": 14.2, "r²SCAN": 14.8}, "relaxation_volume_with_the_Fermi_level_at_the_conduction_band_Å3": {"HSE06": 36.0, "DD-r²SCAN": 35.3, "r²SCAN": 35.1}, "slopes_of_the_formation_energy": {"meV_per_%_of_biaxial_strain": {"(0 0 1)": {"HSE06": -111, "DD-r²SCAN": -124, "r²SCAN": -118}}, "meV_per_%_of_strain_under_uniaxial_stress": {"[1 0 0]": {"HSE06": 8, "DD-r²SCAN": -14, "r²SCAN": -10}, "[1 1 0]": {"HSE06": -67, "DD-r²SCAN": -65, "r²SCAN": -64}, "[0 1 0]": {"HSE06": -60, "DD-r²SCAN": -54, "r²SCAN": -52}}}}, {"charge": 0, "net_spin_μB": 1, "structure_in_HSE06": {"point_group_within_0.04_Å": "3m", "in_words": "One Sc has 3 N at 2.04 Å and 1 C at 2.11 Å, and lies on a site of Al, which in the perfect crystal has 4 neighbours at a mean 1.89 Å. One C has 3 Al at 1.94 Å and 1 Sc at 2.11 Å, and lies 0.20 Å from a site of N, which in the perfect crystal has 4 neighbours at a mean 1.89 Å. The largest moments, in μB, are 0.54 on C and 0.16 on Sc.", "nearest_atoms_Å": ["Sc 0.00 0.00 -1.05", "C 0.00 0.00 1.06", "Al 1.65 -0.95 1.46", "Al 0.00 1.90 1.46", "Al -1.65 -0.95 1.46", "N 1.68 -0.97 -1.66", "N 0.00 1.95 -1.66", "N -1.68 -0.97 -1.66"]}, "Bader_charges_and_volumes_in_HSE06": "Sc +1.89 e and 9.2 Å³; C -2.29 e and 18.2 Å³", "elastic_dipole_eV": {"HSE06": [17.3, 17.3, 7.0, 0.0, 0.0, 0.0], "DD-r²SCAN": [18.2, 18.2, 7.4, 0.0, 0.0, 0.0], "r²SCAN": [17.2, 17.2, 6.8, 0.0, 0.0, 0.0]}, "relaxation_volume_Å3": {"HSE06": 10.2, "DD-r²SCAN": 10.2, "r²SCAN": 10.2}, "slopes_of_the_formation_energy": {"meV_per_%_of_biaxial_strain": {"(0 0 1)": {"HSE06": -306, "DD-r²SCAN": -322, "r²SCAN": -307}}, "meV_per_%_of_strain_under_uniaxial_stress": {"[1 0 0], [1 1 0], [0 1 0]": {"HSE06": -109, "DD-r²SCAN": -115, "r²SCAN": -109}}}}, {"charge": -1, "net_spin_μB": 0, "structure_in_HSE06": {"point_group_within_0.1_Å": "3m", "in_words": "One Sc has 3 N at 2.06 Å and 1 C at 2.06 Å, and lies on a site of Al, which in the perfect crystal has 4 neighbours at a mean 1.89 Å. One C has 3 Al at 1.89 Å and 1 Sc at 2.06 Å, and lies on a site of N, which in the perfect crystal has 4 neighbours at a mean 1.89 Å.", "nearest_atoms_Å": ["Sc 0.00 0.00 -1.03", "C 0.00 0.00 1.03", "Al 1.57 -0.91 1.54", "Al 0.00 1.82 1.54", "Al -1.57 -0.91 1.54", "N 1.71 -0.99 -1.61", "N 0.00 1.98 -1.61", "N -1.71 -0.99 -1.61"]}, "Bader_charges_and_volumes_in_HSE06": "Sc +1.86 e and 9.0 Å³; C -2.84 e and 19.4 Å³", "elastic_dipole_eV": {"HSE06": [21.5, 21.5, 2.7, 0.0, 0.0, 0.0], "DD-r²SCAN": [22.5, 22.5, 3.0, 0.0, 0.0, 0.0], "r²SCAN": [21.2, 21.2, 2.4, 0.0, 0.0, 0.0]}, "relaxation_volume_Å3": {"HSE06": 10.9, "DD-r²SCAN": 11.0, "r²SCAN": 10.8}, "relaxation_volume_with_the_Fermi_level_at_the_conduction_band_Å3": {"HSE06": 3.9, "DD-r²SCAN": 4.0, "r²SCAN": 4.1}, "slopes_of_the_formation_energy": {"meV_per_%_of_biaxial_strain": {"(0 0 1)": {"HSE06": -413, "DD-r²SCAN": -432, "r²SCAN": -411}}, "meV_per_%_of_strain_under_uniaxial_stress": {"[1 0 0], [1 1 0], [0 1 0]": {"HSE06": -147, "DD-r²SCAN": -154, "r²SCAN": -147}}}}], "levels": [{"transition": "(+3/0)", "notes": ["These charges' lowest forms are different centres, on unlike sites, along unlike axes or with their parts exchanged. So this level and its shifts hold only if the defect can move from one to the other.", "In r²SCAN it lies outside the gap."], "above_the_valence_band_eV": {"HSE06": 0.48, "DD-r²SCAN": 0.87, "r²SCAN": -0.14}, "growth_of_its_distance_from_the_valence_band_meV_per_GPa": {"HSE06": -10, "DD-r²SCAN": -8, "r²SCAN": -10}, "growth_of_its_distance_from_the_conduction_band_meV_per_GPa": {"HSE06": 54, "DD-r²SCAN": 52, "r²SCAN": 52}}, {"transition": "(0/-1)", "above_the_valence_band_eV": {"HSE06": 2.16, "DD-r²SCAN": 2.76, "r²SCAN": 1.69}, "growth_of_its_distance_from_the_valence_band_meV_per_GPa": {"HSE06": 5, "DD-r²SCAN": 5, "r²SCAN": 4}, "growth_of_its_distance_from_the_conduction_band_meV_per_GPa": {"HSE06": 39, "DD-r²SCAN": 39, "r²SCAN": 38}}], "agreement_of_the_methods": "Each of the defect's volumes and slopes has 3 methods. Of the 17 that aren't close to zero, they differ on the sign of 1 (the uniaxial slope for the charge +3 on [1 0 0]), and their range is a median 5% of the largest size. They agree on the order of the charges' volumes.", "series_in_HSE06": {"hydrostatic_pressure": {"volume_change_%": [-1.5, 0.0, 1.5], "pressure_GPa": [3.27, 0.0, -3.08], "band_gap_eV": [5.761, 5.623, 5.485], "charge_+3": {"change_in_formation_energy_meV": [292, 0, -295], "the_same_at_the_conduction_band_meV": [707, 0, -708], "mean_distance_from_C_to_its_1_nearest_N_Å": [1.364, 1.363, 1.362], "mean_distance_from_Sc_to_its_3_nearest_N_Å": [2.031, 2.038, 2.045]}, "charge_0": {"change_in_formation_energy_meV": [204, 0, -199], "mean_distance_from_Sc_to_its_3_nearest_N_Å": [2.029, 2.038, 2.047], "mean_distance_from_C_to_its_3_nearest_Al_Å": [1.935, 1.944, 1.953]}, "charge_-1": {"change_in_formation_energy_meV": [217, 0, -213], "mean_distance_from_Sc_to_its_3_nearest_N_Å": [2.051, 2.06, 2.07], "mean_distance_from_C_to_its_3_nearest_Al_Å": [1.879, 1.887, 1.895]}, "(+3/0)_between_different_centres_above_the_valence_band_eV": [0.453, 0.483, 0.515], "(0/-1)_above_the_valence_band_eV": [2.175, 2.161, 2.147]}, "biaxial_strain_on_(0 0 1)": {"strain_%": [-2.0, -1.0, 0.0, 1.0, 2.0], "stress_GPa": [-10.51, -5.05, 0.0, 4.65, 8.92], "volume_change_per_unit_strain": 1.42, "band_gap_eV": [6.014, 5.84, 5.623, 5.405, 5.189], "rise_of_the_valence_top_beyond_its_mean_slope_meV": [28, -2, 0, -4, -15], "charge_+3": {"change_in_formation_energy_meV": [236, 86, 0, -136, -318], "the_same_at_the_conduction_band_meV": [1410, 739, 0, -789, -1619], "mean_distance_from_C_to_its_1_nearest_N_Å": [1.362, 1.363, 1.363, 1.363, 1.363], "mean_distance_from_Sc_to_its_3_nearest_N_Å": [2.019, 2.028, 2.038, 2.048, 2.058]}, "charge_0": {"change_in_formation_energy_meV": [607, 305, 0, -306, -612], "mean_distance_from_Sc_to_its_3_nearest_N_Å": [2.016, 2.027, 2.038, 2.049, 2.062], "mean_distance_from_C_to_its_3_nearest_Al_Å": [1.914, 1.929, 1.944, 1.959, 1.974]}, "charge_-1": {"change_in_formation_energy_meV": [800, 417, 0, -409, -810], "mean_distance_from_Sc_to_its_3_nearest_N_Å": [2.035, 2.048, 2.06, 2.074, 2.087], "mean_distance_from_C_to_its_3_nearest_Al_Å": [1.863, 1.875, 1.887, 1.9, 1.913]}, "(+3/0)_between_different_centres_above_the_valence_band_eV": [0.606, 0.556, 0.483, 0.426, 0.385], "(0/-1)_above_the_valence_band_eV": [2.354, 2.273, 2.161, 2.058, 1.963]}, "uniaxial_stress_along_[1 0 0]_unless_another_is_named": {"strain_%": [-1.0, 0.0, 1.0], "stress_GPa": [-3.53, 0.0, 3.35], "volume_change_per_unit_strain": 0.51, "band_gap_eV": [5.698, 5.623, 5.544], "charge_+3": {"direction": ["[1 0 0]", null, "[1 1 0]"], "change_in_formation_energy_meV": [-19, 0, -75], "the_same_at_the_conduction_band_meV": [207, 0, -311], "mean_distance_from_C_to_its_1_nearest_N_Å": [1.362, 1.363, 1.364], "mean_distance_from_Sc_to_its_3_nearest_N_Å": [2.035, 2.038, 2.042]}, "charge_0": {"change_in_formation_energy_meV": [107, 0, -110], "mean_distance_from_Sc_to_its_3_nearest_N_Å": [2.034, 2.038, 2.042], "mean_distance_from_C_to_its_3_nearest_Al_Å": [1.938, 1.944, 1.949]}, "charge_-1": {"change_in_formation_energy_meV": [145, 0, -148], "mean_distance_from_Sc_to_its_3_nearest_N_Å": [2.056, 2.06, 2.065], "mean_distance_from_C_to_its_3_nearest_Al_Å": [1.883, 1.887, 1.892]}, "(+3/0)_between_different_centres_above_the_valence_band_eV": [0.525, 0.483, 0.471], "(0/-1)_above_the_valence_band_eV": [2.199, 2.161, 2.123]}}, "run_times": ["HSE06 relaxation and search for lower states of the perfect supercell, in the DFT code (300 atoms): 30 s on one H100.", "HSE06 relaxation and search for lower states, in the DFT code, 3 runs (300 atoms): 34 to 110 s each on one H100.", "HSE06 relaxations and searches for lower states under strain of the perfect supercell, in the DFT code, 4 runs (300 atoms): 50 to 97 s each on one H200.", "HSE06 relaxations and searches for lower states under strain, in the DFT code, 3 runs (300 atoms): 202 to 585 s each on one H100.", "DD-r²SCAN relaxation and search for lower states of the perfect supercell, in the DFT code (300 atoms): 43 s on one H200.", "DD-r²SCAN relaxation and search for lower states, in the DFT code, 3 runs (300 atoms): 44 to 137 s each on one H100.", "r²SCAN relaxation and search for lower states of the perfect supercell, in the DFT code (300 atoms): 66 s on 16 vCPUs (AMD EPYC).", "r²SCAN relaxation and search for lower states, in the DFT code, 3 runs (300 atoms): 232 to 794 s each on 16 vCPUs (AMD EPYC 9755)."]}